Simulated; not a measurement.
{"formula": "Sc2P3N7", "space_group": "P-42_1m", "property": "lattice thermal conductivity", "of": {"temperature_K": 600}, "method": {"name": "the phonons' Boltzmann equation with three-phonon, four-phonon and isotope scattering, and wave-like tunnelling between branches, on forces from r²SCAN", "program": "The DFT code, phono3py 4.13 and FourPhonon 1.3, with our own scripts for the force constants", "known_error": "In our test of r²SCAN near 300 K on 44 crystals that are bonded in three dimensions, it lay typically 13% above single crystals' measured values and 50% above polycrystals', and one in ten was off by a factor of 2."}, "notes": ["The crystal is taken as perfectly ordered, and any mixing of its elements on one kind of site, as in a solid solution, would usually lower the conductivity, and greatly if their masses differ widely.", "The conductivity is a mean over directions, for the perfect lattice as it is at 0 K, whether or not that survives to this temperature.", "The force constants were fitted to the forces in 58 randomly displaced supercells, with Born charges found by perturbation theory with r²SCAN.", "The strongest bonds set the cubic forces' share, which says little of a loosely held atom.", "The carriers' medians are weighted by the heat that each mode carries, and that of the free path needn't be the product of the other two. These medians follow whichever modes still carry the heat, so more scattering can raise them.", "Branches are counted from the lowest at each wavevector.", "The phonons' mesh has 225 wavevectors, and a listed mode's share of the heat is that of all its equivalent wavevectors together. The modes nearest Γ also stand for the longer waves that the mesh misses, so their shares, and those of the lowest frequencies, depend on the mesh.", "Tunnelling between branches is in the conductivity, and is left out of the shares of the heat and of the medians.", "An element's sites are numbered in the order in which the structure lists them.", "Wavevectors q are in the reciprocal axes of the conventional cell.", "The remaining notes are on the crystal's structure and ground state.", "The gap in r²SCAN is typically 20 to 30% too narrow, by our tests."], "structure": {"cell": {"a": 7.218, "c": 4.793}, "sites": [["Sc", "4e", 0.1567, 0.6567, 0.4794], ["P", "2a", 0, 0, 0], ["P", "4e", 0.3562, 0.8562, 0.0384], ["N", "2c", 0, 0.5, 0.8105], ["N", "4e", 0.359, 0.859, 0.7095], ["N", "8f", 0.0901, 0.1597, 0.801]], "relaxed_in": "r²SCAN", "starting_structure": "a guess, made by putting other elements into another crystal's structure, and relaxing or resizing it with learned potentials"}, "values": {"conductivity_W_per_m_K": 4.7, "conductivity_by_axis_W_per_m_K": {"a": 4.8, "b": 4.8, "c": 4.5}, "isotopically_pure_conductivity_W_per_m_K": 4.7, "conductivity_in_100_nm_grains_W_per_m_K": 3.7, "conductivity_by_axis_within_one_100_nm_grain_W_per_m_K": {"a": 4.0, "b": 4.0, "c": 3.2}, "frequency_below_which_heat_is_carried_in_100_nm_grains_cm-1": {"50%": 118, "90%": 539}, "percent_of_heat_by_the_lowest_three_branches_in_100_nm_grains": 58, "lattice_thermal_diffusivity_mm2_per_s": 1.4, "isochoric_heat_capacity_MJ_per_m3_K": 3.34, "heat_carriers": {"median_free_path_nm": 17, "median_speed_km_per_s": 5.5, "median_lifetime_ps": 3.7, "percent_of_heat_capacity_that_carries_half_the_heat": 0.34}, "frequency_below_which_heat_is_carried_cm-1": {"50%": 92, "90%": 464}, "percent_of_heat_by_frequency_cm-1": {"0 to 100": 55, "100 to 200": 21, "200 to 300": 9, "300 to 400": 3, "400 to 500": 3, "500 to 600": 4, "600 to 700": 2, "over 700": 3}, "percent_of_heat_by_branch": {"1": 13, "2": 34, "3": 21, "4": 5, "5": 1, "6": 1, "7 to 72": 25}, "modes_that_carry_the_most_heat": [{"branch": 2, "at": "q = (1/5, 0, 1/9)", "equivalent_wavevectors": 8, "frequency_cm-1": 76, "speed_km_per_s": 6.3, "lifetime_ps": 11, "percent_of_heat": 11.5}, {"branch": 2, "at": "q = (1/5, 0, 0)", "equivalent_wavevectors": 4, "frequency_cm-1": 60, "speed_km_per_s": 6.2, "lifetime_ps": 17, "percent_of_heat": 10.5}, {"branch": 3, "at": "q = (0, 0, 1/9)", "equivalent_wavevectors": 2, "frequency_cm-1": 77, "speed_km_per_s": 9.7, "lifetime_ps": 14, "percent_of_heat": 8.1}, {"branch": 3, "at": "q = (1/5, 0, 0)", "equivalent_wavevectors": 4, "frequency_cm-1": 93, "speed_km_per_s": 8.8, "lifetime_ps": 5.8, "percent_of_heat": 7.2}, {"branch": 1, "at": "q = (1/5, 0, 1/9)", "equivalent_wavevectors": 8, "frequency_cm-1": 70, "speed_km_per_s": 5.7, "lifetime_ps": 5.4, "percent_of_heat": 4.5}, {"branch": 2, "at": "q = (1/5, 1/5, 1/9)", "equivalent_wavevectors": 8, "frequency_cm-1": 86, "speed_km_per_s": 6.0, "lifetime_ps": 5.0, "percent_of_heat": 4.1}, {"branch": 3, "at": "q = (1/5, 0, 1/9)", "equivalent_wavevectors": 8, "frequency_cm-1": 102, "speed_km_per_s": 6.2, "lifetime_ps": 2.0, "percent_of_heat": 2.0}, {"branch": 2, "at": "q = (1/5, 0, 2/9)", "equivalent_wavevectors": 8, "frequency_cm-1": 103, "speed_km_per_s": 5.4, "lifetime_ps": 3.3, "percent_of_heat": 1.9}], "heat_capacity_weighted_anharmonic_linewidth_percent_of_frequency": 3.0, "cubic_forces_at_classical_thermal_displacements_percent_of_harmonic": 16, "four_phonon_percent_of_heat_carrying_phonons_scattering": 13, "tunnelling_percent_of_conductivity": 22}, "ground_state": {"method": "r²SCAN", "program": "dft", "energy_above_hull_meV_per_atom": 0, "magnetic_order": "none"}, "notes_on_the_results": {"notes": ["The conductivity would be 14% higher without four-phonon scattering, and unchanged in the relaxation-time approximation.", "Our own correction for the longest sound waves, which phono3py's mesh samples poorly, gives 16% of the conductivity.", "The grains' walls are taken to scatter every phonon. The conductivity in grains includes 1.1 W/(m K) of tunnelling, which was calculated again with the walls' scattering added to the modes' widths. The values by axis within one grain include tunnelling.", "Tunnelling isn't calculated again for the mean values without four-phonon scattering and with one isotope of each element, but is held at 1.0 W/(m K).", "By the fitted force constants, the lowest optical mode at Γ is 141 cm⁻¹, with 46% of its kinetic energy on N (32% on N3 and 12% on N1), 43% on Sc and 11% on P; and the lowest mode of the waves that double the cell, at X, is 86 cm⁻¹, with 42% of its kinetic energy on N (27% on N3), 37% on Sc and 21% on P (14% on P2). A mode can be low because its atoms are heavy, so these shares needn't show which atom is held most loosely.", "A separate calculation of its harmonic spectrum, by frozen waves, found no imaginary mode at its own wavevectors."]}, "run_times": {"this_property": ["Drawing of randomly displaced supercells: 2 s on 4 vCPUs (AMD EPYC).", "r²SCAN single point, 58 runs: from 9 s (72 atoms, 2×2×2 k-mesh) to 28 s (96 atoms, 2×2×2 k-mesh) on 16 vCPUs (AMD EPYC), summing to 13 min.", "r²SCAN single point, 4 runs (72 atoms, 4 k-points): 14 to 16 s each on 4 vCPUs (AMD EPYC), summing to 60 s.", "r²SCAN DFPT permittivity and Born charges with their ground state (24 atoms, 48 k-points, further k-points of its own for the field's response): 12 s on 16 vCPUs (AMD EPYC).", "phono3py and FourPhonon, phonon Boltzmann transport with three-phonon scattering and randomly sampled four-phonon processes, after a fit of force constants to given forces (24 atoms, 225 three-phonon q-points): 3.9 min on 16 vCPUs (Intel Xeon).", "Together these used 4.6 vCPU-hours."]}}